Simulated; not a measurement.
{"series": "Thermal ALD from Mo(CO)6 and (CH3)2NNH2", "what_changes": "the film or its face", "about": "These values are gathered from the members' own records, and the series may have further members that aren't given here. A pair of members is compared in the methods that have both. The methods disagree on it if two put it in opposite orders, each by more than any stated margin, and it's otherwise too close to tell if one is within that margin. Signs are counted likewise. A percentage is null where the mean size is within the margin. Agreement between methods doesn't show that they're right.", "quantities": [{"quantity": "the lowest temperature at which the precursor by itself goes on depositing its metal, or a carbide, nitride, oxide or phosphide of it, in K", "methods_and_checks": ["Our own mean-field simulations of thermal ALD on one face of the film, every 25 °C from 50 to 650 °C, with rate constants from plane-wave DFT: rev-vdW-DF2's structures and vibrations, and each functional's single points. Doses are 10 Pa of the precursor for 2 s and 100 Pa of each co-reactant for 10 s. optB88-vdW is close kin to rev-vdW-DF2, and RPBE has no dispersion, which can give a molecule a false barrier to landing. The model has only the film's own surface and buries free carbon only where a quantity says so, so it can miss the decomposition that ends a real window. It assumes that by-products never return, so that an uphill cycle can run, that a dose of Si or B limits itself, and that just one layer of a compound film can react in a cycle, and mixes freely. It also assumes that H and a co-reactant's own species don't crowd the precursor's, though in DFT's layers they do. Many windows rest on that, so a note gives rev-vdW-DF2's value with shared crowding where it differs. Each cycle has its own list of steps, whose choice can change a carbon-bearing precursor's growth hundreds of times, and decide whether there is any. A full layer can jam, since a step's products need their whole size in it, which can give a false lack of growth. Growth can be very sensitive to those sizes: making one residue 7% smaller cut one cycle's a hundredfold, and giving fragments that differ only in H their own sizes, in place of one, moved some onsets by over 200 K, in several functionals alike. Growth counts as the film's where it's near its composition, the precursor doesn't go on depositing with its residues, and no one foreign solid stays favoured, with over one atom a nm² of its foreign elements on the face, through all the doses (in unlimited growth, the precursor's) of the last cycle, or of most of the last ones where they swing. One usually is after some dose, so a real film may be impure. Growth doesn't count as self-limited where a longer dose of the precursor, or of a co-reactant with Al or Zn, was found to raise the deposit steeply, to several layers. All four functionals put every checked deposition from a halide, a carbonyl or RuO4 too far uphill, by about half of its enthalpy's mean size, so a lack of growth, or etching, may be false even where they agree. This model missed our pass mark against published processes (70% of each outcome right, and temperatures within 50 K, better than guessing their median and 75% in order). So did an earlier version, whose cases guided its changes. It ran at its own doses, on flat faces, and is fitted to no case, but wasn't built blind to any. Growth counted, self-limited or not, at any temperature that the paper tried, unless one foreign solid stayed favoured. The figures are rev-vdW-DF2's. Its new cases are too few for a pass. Of 6 processes that grew the metal, it grew it in 3, but all of those are just old cases with one more dose. In 6 that grew an oxide or a nitride, it grew no metal, but nothing else either. For 7 precursors, its temperatures of decomposition were a mean 219 K from the published ones (42% of the absolute temperature; +162 K with its sign), or 120 K (23%; +40 K) if their carbon can become graphite, against 85 K for guessing their median. Many of the published ones are only upper bounds, and one is disputed. On the old cases, which are no test of the changes, it grew the metal in 19 of the 24 that did (RPBE in 4, and rev-vdW-DF2 in 2 if every adsorbate crowds every other), and wrongly in 3 of the 11 that didn't. It was off by 78 K (16%; +58 K) in 18 lowest reported temperatures of growth, against 47 K for guessing, and by 267 K (50%; +255 K) in 8 of decomposition, or 126 K (24%; +37 K) with graphite, against 86 K. Temperatures outside 50 to 650 °C count as those ends, and without graphite 9 of the 15 precursors didn't decompose below 650 °C. Most of the processes that grew the metal burn the ligands of Ru, Rh or Ir, and none confirms the model's growth from a chloride, or of a silicide or an aluminide. The model also missed our pass mark on published processes for Co, Cu, Ni, Pt, W and four nitrides, with no silicide or aluminide among them. They were listed beforehand, but the model was then changed after runs on closely related cycles, and a few weren't calculated. In rev-vdW-DF2 it grew the metal in 13 of 15 that did (7 if every adsorbate crowds every other, and 4 in RPBE), though two of those were only a Cu precursor's own decomposition. The count stayed at 13 until more of nitrogen's steps were added, which made it 14, but that came after these results had been seen, so the gain is no test. It grew the metal in just 2 of 12 more that had been set aside as poorer tests. It grew a conducting nitride in 2 of 10 that did, and only from 450 °C. Of 28 that gave an oxide, another nitride or nothing, it wrongly grew the conductor in 11 (4 with that crowding), and nothing in 14. With O₂ or O₃ as the only co-reactant, all 12 processes of Co, Cu, Ni and W really gave oxides, but it gave the metal in 7. It was off by a mean 122 K (23% of the absolute temperature; +89 K with its sign) in 11 lowest reported temperatures of growth, most of all on the nitrides, against 79 K for guessing their median. In 11 temperatures of decomposition, many only bounds and none on Cu or Ni, it was off by 264 K (51%; +264 K), or 135 K (26%; +84 K) with graphite, against 66 K. Those figures count as 650 °C the 2 that didn't grow below that, and the 7 that didn't decompose (1 with graphite)."], "members": [{"member": "Mo(110)", "note": "Perhaps lower in RPBE. The precursor's carbon has no sink in the model's main runs, so any that stays shuts the face, and limits the growth by assumption. A lack of deposition by the precursor alone, or a window's upper end, is therefore no sign that it's stable. In the other limit, if its carbon can also become graphite with no barrier, which may be too easy, the precursor alone first goes on depositing at 125 °C in rev-vdW-DF2. Only bare C atoms and chains become graphite, so any other fragments can jam the face, and delay that by over 100 K.", "rev-vdW-DF2": 398.0, "r²SCAN+rVV10": 423.0, "optB88-vdW": 398.0, "RPBE": 323.0}, {"member": "β-Mo₂N(001)", "note": "With shared crowding, 473 K. On a nitride the model has only some of the states through which a real cycle may run, and the metal has to lose its halogens and organic ligands before it joins the film. That can decide the outcome, so a lack of growth may be false. Any metal from the precursor by itself grows at this compound face's rates, though it would soon cover the face, so such growth may be false. The precursor's carbon has no sink in the model's main runs, so any that stays shuts the face, and limits the growth by assumption. A lack of deposition by the precursor alone, or a window's upper end, is therefore no sign that it's stable. In the other limit, if its carbon can also become graphite with no barrier, which may be too easy, the precursor alone first goes on depositing at 225 °C in rev-vdW-DF2. Only bare C atoms and chains become graphite, so any other fragments can jam the face, and delay that by over 100 K. Near or below the simulated amounts of C*, DFT's layers rebuild the face or react, so their saturation is unsure, and a real face may go on reacting.", "rev-vdW-DF2": 523.0, "r²SCAN+rVV10": 523.0, "optB88-vdW": 448.0, "RPBE": 423.0}], "agreement": {"margin": 25.0, "all methods but RPBE": {"on_each_member's_sign": {"agree": 2, "disagree": 0}, "on_each_pair's_order": {"agree": 1, "disagree": 0}}, "all methods": {"on_each_member's_sign": {"agree": 2, "disagree": 0}, "on_each_pair's_order": {"agree": 1, "disagree": 0}}, "r²SCAN+rVV10 against rev-vdW-DF2": {"on_each_member's_sign": {"agree": 2, "disagree": 0}, "on_each_pair's_order": {"agree": 1, "disagree": 0}, "mean_difference": 12.5, "mean_absolute_difference_as_percent_of_the_mean_size": 2.7, "mean_absolute_difference_in_changes_between_members_as_percent_of_their_mean_size": 20.0}, "optB88-vdW against rev-vdW-DF2": {"on_each_member's_sign": {"agree": 2, "disagree": 0}, "on_each_pair's_order": {"agree": 1, "disagree": 0}, "mean_difference": -37.5, "mean_absolute_difference_as_percent_of_the_mean_size": 8.1, "mean_absolute_difference_in_changes_between_members_as_percent_of_their_mean_size": 60.0}, "RPBE against rev-vdW-DF2": {"on_each_member's_sign": {"agree": 2, "disagree": 0}, "on_each_pair's_order": {"agree": 1, "disagree": 0}, "mean_difference": -87.5, "mean_absolute_difference_as_percent_of_the_mean_size": 19.0, "mean_absolute_difference_in_changes_between_members_as_percent_of_their_mean_size": 20.0}}}, {"quantity": "the lowest temperature at which one dose of the precursor by itself leaves a C atom a nm² in broken ligands, in K", "methods_and_checks": ["Our own mean-field simulations of thermal ALD on one face of the film, every 25 °C from 50 to 650 °C, with rate constants from plane-wave DFT: rev-vdW-DF2's structures and vibrations, and each functional's single points. Doses are 10 Pa of the precursor for 2 s and 100 Pa of each co-reactant for 10 s. optB88-vdW is close kin to rev-vdW-DF2, and RPBE has no dispersion, which can give a molecule a false barrier to landing. The model has only the film's own surface and buries free carbon only where a quantity says so, so it can miss the decomposition that ends a real window. It assumes that by-products never return, so that an uphill cycle can run, that a dose of Si or B limits itself, and that just one layer of a compound film can react in a cycle, and mixes freely. It also assumes that H and a co-reactant's own species don't crowd the precursor's, though in DFT's layers they do. Many windows rest on that, so a note gives rev-vdW-DF2's value with shared crowding where it differs. Each cycle has its own list of steps, whose choice can change a carbon-bearing precursor's growth hundreds of times, and decide whether there is any. A full layer can jam, since a step's products need their whole size in it, which can give a false lack of growth. Growth can be very sensitive to those sizes: making one residue 7% smaller cut one cycle's a hundredfold, and giving fragments that differ only in H their own sizes, in place of one, moved some onsets by over 200 K, in several functionals alike. Growth counts as the film's where it's near its composition, the precursor doesn't go on depositing with its residues, and no one foreign solid stays favoured, with over one atom a nm² of its foreign elements on the face, through all the doses (in unlimited growth, the precursor's) of the last cycle, or of most of the last ones where they swing. One usually is after some dose, so a real film may be impure. Growth doesn't count as self-limited where a longer dose of the precursor, or of a co-reactant with Al or Zn, was found to raise the deposit steeply, to several layers. All four functionals put every checked deposition from a halide, a carbonyl or RuO4 too far uphill, by about half of its enthalpy's mean size, so a lack of growth, or etching, may be false even where they agree. This model missed our pass mark against published processes (70% of each outcome right, and temperatures within 50 K, better than guessing their median and 75% in order). So did an earlier version, whose cases guided its changes. It ran at its own doses, on flat faces, and is fitted to no case, but wasn't built blind to any. Growth counted, self-limited or not, at any temperature that the paper tried, unless one foreign solid stayed favoured. The figures are rev-vdW-DF2's. Its new cases are too few for a pass. Of 6 processes that grew the metal, it grew it in 3, but all of those are just old cases with one more dose. In 6 that grew an oxide or a nitride, it grew no metal, but nothing else either. For 7 precursors, its temperatures of decomposition were a mean 219 K from the published ones (42% of the absolute temperature; +162 K with its sign), or 120 K (23%; +40 K) if their carbon can become graphite, against 85 K for guessing their median. Many of the published ones are only upper bounds, and one is disputed. On the old cases, which are no test of the changes, it grew the metal in 19 of the 24 that did (RPBE in 4, and rev-vdW-DF2 in 2 if every adsorbate crowds every other), and wrongly in 3 of the 11 that didn't. It was off by 78 K (16%; +58 K) in 18 lowest reported temperatures of growth, against 47 K for guessing, and by 267 K (50%; +255 K) in 8 of decomposition, or 126 K (24%; +37 K) with graphite, against 86 K. Temperatures outside 50 to 650 °C count as those ends, and without graphite 9 of the 15 precursors didn't decompose below 650 °C. Most of the processes that grew the metal burn the ligands of Ru, Rh or Ir, and none confirms the model's growth from a chloride, or of a silicide or an aluminide. The model also missed our pass mark on published processes for Co, Cu, Ni, Pt, W and four nitrides, with no silicide or aluminide among them. They were listed beforehand, but the model was then changed after runs on closely related cycles, and a few weren't calculated. In rev-vdW-DF2 it grew the metal in 13 of 15 that did (7 if every adsorbate crowds every other, and 4 in RPBE), though two of those were only a Cu precursor's own decomposition. The count stayed at 13 until more of nitrogen's steps were added, which made it 14, but that came after these results had been seen, so the gain is no test. It grew the metal in just 2 of 12 more that had been set aside as poorer tests. It grew a conducting nitride in 2 of 10 that did, and only from 450 °C. Of 28 that gave an oxide, another nitride or nothing, it wrongly grew the conductor in 11 (4 with that crowding), and nothing in 14. With O₂ or O₃ as the only co-reactant, all 12 processes of Co, Cu, Ni and W really gave oxides, but it gave the metal in 7. It was off by a mean 122 K (23% of the absolute temperature; +89 K with its sign) in 11 lowest reported temperatures of growth, most of all on the nitrides, against 79 K for guessing their median. In 11 temperatures of decomposition, many only bounds and none on Cu or Ni, it was off by 264 K (51%; +264 K), or 135 K (26%; +84 K) with graphite, against 66 K. Those figures count as 650 °C the 2 that didn't grow below that, and the 7 that didn't decompose (1 with graphite)."], "members": [{"member": "Mo(110)", "note": "The precursor's carbon has no sink in the model's main runs, so any that stays shuts the face, and limits the growth by assumption. A lack of deposition by the precursor alone, or a window's upper end, is therefore no sign that it's stable. In the other limit, if its carbon can also become graphite with no barrier, which may be too easy, the precursor alone first goes on depositing at 125 °C in rev-vdW-DF2. Only bare C atoms and chains become graphite, so any other fragments can jam the face, and delay that by over 100 K.", "rev-vdW-DF2": 473.0, "r²SCAN+rVV10": 523.0, "optB88-vdW": 448.0, "RPBE": 398.0}, {"member": "β-Mo₂N(001)", "note": "With shared crowding, 748 K. On a nitride the model has only some of the states through which a real cycle may run, and the metal has to lose its halogens and organic ligands before it joins the film. That can decide the outcome, so a lack of growth may be false. Any metal from the precursor by itself grows at this compound face's rates, though it would soon cover the face, so such growth may be false. The precursor's carbon has no sink in the model's main runs, so any that stays shuts the face, and limits the growth by assumption. A lack of deposition by the precursor alone, or a window's upper end, is therefore no sign that it's stable. In the other limit, if its carbon can also become graphite with no barrier, which may be too easy, the precursor alone first goes on depositing at 225 °C in rev-vdW-DF2. Only bare C atoms and chains become graphite, so any other fragments can jam the face, and delay that by over 100 K. Near or below the simulated amounts of C*, DFT's layers rebuild the face or react, so their saturation is unsure, and a real face may go on reacting.", "rev-vdW-DF2": 498.0, "r²SCAN+rVV10": 523.0, "optB88-vdW": 448.0, "RPBE": 548.0}], "agreement": {"margin": 25.0, "all methods but RPBE": {"on_each_member's_sign": {"agree": 2, "disagree": 0}, "on_each_pair's_order": {"agree": 0, "disagree": 0, "too_close_to_tell": 1}}, "all methods": {"on_each_member's_sign": {"agree": 2, "disagree": 0}, "on_each_pair's_order": {"agree": 0, "disagree": 0, "too_close_to_tell": 1}}, "r²SCAN+rVV10 against rev-vdW-DF2": {"on_each_member's_sign": {"agree": 2, "disagree": 0}, "on_each_pair's_order": {"agree": 0, "disagree": 0, "too_close_to_tell": 1}, "mean_difference": 37.5, "mean_absolute_difference_as_percent_of_the_mean_size": 7.7, "mean_absolute_difference_in_changes_between_members_as_percent_of_their_mean_size": null}, "optB88-vdW against rev-vdW-DF2": {"on_each_member's_sign": {"agree": 2, "disagree": 0}, "on_each_pair's_order": {"agree": 0, "disagree": 0, "too_close_to_tell": 1}, "mean_difference": -37.5, "mean_absolute_difference_as_percent_of_the_mean_size": 7.7, "mean_absolute_difference_in_changes_between_members_as_percent_of_their_mean_size": null}, "RPBE against rev-vdW-DF2": {"on_each_member's_sign": {"agree": 2, "disagree": 0}, "on_each_pair's_order": {"agree": 0, "disagree": 0, "too_close_to_tell": 1}, "mean_difference": -12.5, "mean_absolute_difference_as_percent_of_the_mean_size": 12.9, "mean_absolute_difference_in_changes_between_members_as_percent_of_their_mean_size": null}}}, {"quantity": "the lowest temperature at which the precursor by itself goes on depositing if its carbon can also become graphite with no barrier, in K", "methods_and_checks": ["Our own mean-field simulations of thermal ALD on one face of the film, every 25 °C from 50 to 650 °C, with rate constants from plane-wave DFT: rev-vdW-DF2's structures and vibrations, and each functional's single points. Doses are 10 Pa of the precursor for 2 s and 100 Pa of each co-reactant for 10 s. optB88-vdW is close kin to rev-vdW-DF2, and RPBE has no dispersion, which can give a molecule a false barrier to landing. The model has only the film's own surface and buries free carbon only where a quantity says so, so it can miss the decomposition that ends a real window. It assumes that by-products never return, so that an uphill cycle can run, that a dose of Si or B limits itself, and that just one layer of a compound film can react in a cycle, and mixes freely. It also assumes that H and a co-reactant's own species don't crowd the precursor's, though in DFT's layers they do. Many windows rest on that, so a note gives rev-vdW-DF2's value with shared crowding where it differs. Each cycle has its own list of steps, whose choice can change a carbon-bearing precursor's growth hundreds of times, and decide whether there is any. A full layer can jam, since a step's products need their whole size in it, which can give a false lack of growth. Growth can be very sensitive to those sizes: making one residue 7% smaller cut one cycle's a hundredfold, and giving fragments that differ only in H their own sizes, in place of one, moved some onsets by over 200 K, in several functionals alike. Growth counts as the film's where it's near its composition, the precursor doesn't go on depositing with its residues, and no one foreign solid stays favoured, with over one atom a nm² of its foreign elements on the face, through all the doses (in unlimited growth, the precursor's) of the last cycle, or of most of the last ones where they swing. One usually is after some dose, so a real film may be impure. Growth doesn't count as self-limited where a longer dose of the precursor, or of a co-reactant with Al or Zn, was found to raise the deposit steeply, to several layers. All four functionals put every checked deposition from a halide, a carbonyl or RuO4 too far uphill, by about half of its enthalpy's mean size, so a lack of growth, or etching, may be false even where they agree. This model missed our pass mark against published processes (70% of each outcome right, and temperatures within 50 K, better than guessing their median and 75% in order). So did an earlier version, whose cases guided its changes. It ran at its own doses, on flat faces, and is fitted to no case, but wasn't built blind to any. Growth counted, self-limited or not, at any temperature that the paper tried, unless one foreign solid stayed favoured. The figures are rev-vdW-DF2's. Its new cases are too few for a pass. Of 6 processes that grew the metal, it grew it in 3, but all of those are just old cases with one more dose. In 6 that grew an oxide or a nitride, it grew no metal, but nothing else either. For 7 precursors, its temperatures of decomposition were a mean 219 K from the published ones (42% of the absolute temperature; +162 K with its sign), or 120 K (23%; +40 K) if their carbon can become graphite, against 85 K for guessing their median. Many of the published ones are only upper bounds, and one is disputed. On the old cases, which are no test of the changes, it grew the metal in 19 of the 24 that did (RPBE in 4, and rev-vdW-DF2 in 2 if every adsorbate crowds every other), and wrongly in 3 of the 11 that didn't. It was off by 78 K (16%; +58 K) in 18 lowest reported temperatures of growth, against 47 K for guessing, and by 267 K (50%; +255 K) in 8 of decomposition, or 126 K (24%; +37 K) with graphite, against 86 K. Temperatures outside 50 to 650 °C count as those ends, and without graphite 9 of the 15 precursors didn't decompose below 650 °C. Most of the processes that grew the metal burn the ligands of Ru, Rh or Ir, and none confirms the model's growth from a chloride, or of a silicide or an aluminide. The model also missed our pass mark on published processes for Co, Cu, Ni, Pt, W and four nitrides, with no silicide or aluminide among them. They were listed beforehand, but the model was then changed after runs on closely related cycles, and a few weren't calculated. In rev-vdW-DF2 it grew the metal in 13 of 15 that did (7 if every adsorbate crowds every other, and 4 in RPBE), though two of those were only a Cu precursor's own decomposition. The count stayed at 13 until more of nitrogen's steps were added, which made it 14, but that came after these results had been seen, so the gain is no test. It grew the metal in just 2 of 12 more that had been set aside as poorer tests. It grew a conducting nitride in 2 of 10 that did, and only from 450 °C. Of 28 that gave an oxide, another nitride or nothing, it wrongly grew the conductor in 11 (4 with that crowding), and nothing in 14. With O₂ or O₃ as the only co-reactant, all 12 processes of Co, Cu, Ni and W really gave oxides, but it gave the metal in 7. It was off by a mean 122 K (23% of the absolute temperature; +89 K with its sign) in 11 lowest reported temperatures of growth, most of all on the nitrides, against 79 K for guessing their median. In 11 temperatures of decomposition, many only bounds and none on Cu or Ni, it was off by 264 K (51%; +264 K), or 135 K (26%; +84 K) with graphite, against 66 K. Those figures count as 650 °C the 2 that didn't grow below that, and the 7 that didn't decompose (1 with graphite)."], "members": [{"member": "Mo(110)", "note": "Perhaps lower in RPBE. The precursor's carbon has no sink in the model's main runs, so any that stays shuts the face, and limits the growth by assumption. A lack of deposition by the precursor alone, or a window's upper end, is therefore no sign that it's stable. In the other limit, if its carbon can also become graphite with no barrier, which may be too easy, the precursor alone first goes on depositing at 125 °C in rev-vdW-DF2. Only bare C atoms and chains become graphite, so any other fragments can jam the face, and delay that by over 100 K.", "rev-vdW-DF2": 398.0, "r²SCAN+rVV10": 423.0, "optB88-vdW": 398.0, "RPBE": 323.0}, {"member": "β-Mo₂N(001)", "note": "With shared crowding, 473 K. On a nitride the model has only some of the states through which a real cycle may run, and the metal has to lose its halogens and organic ligands before it joins the film. That can decide the outcome, so a lack of growth may be false. Any metal from the precursor by itself grows at this compound face's rates, though it would soon cover the face, so such growth may be false. The precursor's carbon has no sink in the model's main runs, so any that stays shuts the face, and limits the growth by assumption. A lack of deposition by the precursor alone, or a window's upper end, is therefore no sign that it's stable. In the other limit, if its carbon can also become graphite with no barrier, which may be too easy, the precursor alone first goes on depositing at 225 °C in rev-vdW-DF2. Only bare C atoms and chains become graphite, so any other fragments can jam the face, and delay that by over 100 K. Near or below the simulated amounts of C*, DFT's layers rebuild the face or react, so their saturation is unsure, and a real face may go on reacting.", "rev-vdW-DF2": 498.0, "r²SCAN+rVV10": 523.0, "optB88-vdW": 448.0, "RPBE": 423.0}], "agreement": {"margin": 25.0, "all methods but RPBE": {"on_each_member's_sign": {"agree": 2, "disagree": 0}, "on_each_pair's_order": {"agree": 1, "disagree": 0}}, "all methods": {"on_each_member's_sign": {"agree": 2, "disagree": 0}, "on_each_pair's_order": {"agree": 1, "disagree": 0}}, "r²SCAN+rVV10 against rev-vdW-DF2": {"on_each_member's_sign": {"agree": 2, "disagree": 0}, "on_each_pair's_order": {"agree": 1, "disagree": 0}, "mean_difference": 25.0, "mean_absolute_difference_as_percent_of_the_mean_size": 5.6, "mean_absolute_difference_in_changes_between_members_as_percent_of_their_mean_size": 0.0}, "optB88-vdW against rev-vdW-DF2": {"on_each_member's_sign": {"agree": 2, "disagree": 0}, "on_each_pair's_order": {"agree": 1, "disagree": 0}, "mean_difference": -25.0, "mean_absolute_difference_as_percent_of_the_mean_size": 5.6, "mean_absolute_difference_in_changes_between_members_as_percent_of_their_mean_size": 50.0}, "RPBE against rev-vdW-DF2": {"on_each_member's_sign": {"agree": 2, "disagree": 0}, "on_each_pair's_order": {"agree": 1, "disagree": 0}, "mean_difference": -75.0, "mean_absolute_difference_as_percent_of_the_mean_size": 16.7, "mean_absolute_difference_in_changes_between_members_as_percent_of_their_mean_size": 0.0}}}, {"quantity": "the width of the film's window of self-limited growth up to 400 °C, in K (25 for each temperature in it)", "methods_and_checks": ["Our own mean-field simulations of thermal ALD on one face of the film, every 25 °C from 50 to 650 °C, with rate constants from plane-wave DFT: rev-vdW-DF2's structures and vibrations, and each functional's single points. Doses are 10 Pa of the precursor for 2 s and 100 Pa of each co-reactant for 10 s. optB88-vdW is close kin to rev-vdW-DF2, and RPBE has no dispersion, which can give a molecule a false barrier to landing. The model has only the film's own surface and buries free carbon only where a quantity says so, so it can miss the decomposition that ends a real window. It assumes that by-products never return, so that an uphill cycle can run, that a dose of Si or B limits itself, and that just one layer of a compound film can react in a cycle, and mixes freely. It also assumes that H and a co-reactant's own species don't crowd the precursor's, though in DFT's layers they do. Many windows rest on that, so a note gives rev-vdW-DF2's value with shared crowding where it differs. Each cycle has its own list of steps, whose choice can change a carbon-bearing precursor's growth hundreds of times, and decide whether there is any. A full layer can jam, since a step's products need their whole size in it, which can give a false lack of growth. Growth can be very sensitive to those sizes: making one residue 7% smaller cut one cycle's a hundredfold, and giving fragments that differ only in H their own sizes, in place of one, moved some onsets by over 200 K, in several functionals alike. Growth counts as the film's where it's near its composition, the precursor doesn't go on depositing with its residues, and no one foreign solid stays favoured, with over one atom a nm² of its foreign elements on the face, through all the doses (in unlimited growth, the precursor's) of the last cycle, or of most of the last ones where they swing. One usually is after some dose, so a real film may be impure. Growth doesn't count as self-limited where a longer dose of the precursor, or of a co-reactant with Al or Zn, was found to raise the deposit steeply, to several layers. All four functionals put every checked deposition from a halide, a carbonyl or RuO4 too far uphill, by about half of its enthalpy's mean size, so a lack of growth, or etching, may be false even where they agree. This model missed our pass mark against published processes (70% of each outcome right, and temperatures within 50 K, better than guessing their median and 75% in order). So did an earlier version, whose cases guided its changes. It ran at its own doses, on flat faces, and is fitted to no case, but wasn't built blind to any. Growth counted, self-limited or not, at any temperature that the paper tried, unless one foreign solid stayed favoured. The figures are rev-vdW-DF2's. Its new cases are too few for a pass. Of 6 processes that grew the metal, it grew it in 3, but all of those are just old cases with one more dose. In 6 that grew an oxide or a nitride, it grew no metal, but nothing else either. For 7 precursors, its temperatures of decomposition were a mean 219 K from the published ones (42% of the absolute temperature; +162 K with its sign), or 120 K (23%; +40 K) if their carbon can become graphite, against 85 K for guessing their median. Many of the published ones are only upper bounds, and one is disputed. On the old cases, which are no test of the changes, it grew the metal in 19 of the 24 that did (RPBE in 4, and rev-vdW-DF2 in 2 if every adsorbate crowds every other), and wrongly in 3 of the 11 that didn't. It was off by 78 K (16%; +58 K) in 18 lowest reported temperatures of growth, against 47 K for guessing, and by 267 K (50%; +255 K) in 8 of decomposition, or 126 K (24%; +37 K) with graphite, against 86 K. Temperatures outside 50 to 650 °C count as those ends, and without graphite 9 of the 15 precursors didn't decompose below 650 °C. Most of the processes that grew the metal burn the ligands of Ru, Rh or Ir, and none confirms the model's growth from a chloride, or of a silicide or an aluminide. The model also missed our pass mark on published processes for Co, Cu, Ni, Pt, W and four nitrides, with no silicide or aluminide among them. They were listed beforehand, but the model was then changed after runs on closely related cycles, and a few weren't calculated. In rev-vdW-DF2 it grew the metal in 13 of 15 that did (7 if every adsorbate crowds every other, and 4 in RPBE), though two of those were only a Cu precursor's own decomposition. The count stayed at 13 until more of nitrogen's steps were added, which made it 14, but that came after these results had been seen, so the gain is no test. It grew the metal in just 2 of 12 more that had been set aside as poorer tests. It grew a conducting nitride in 2 of 10 that did, and only from 450 °C. Of 28 that gave an oxide, another nitride or nothing, it wrongly grew the conductor in 11 (4 with that crowding), and nothing in 14. With O₂ or O₃ as the only co-reactant, all 12 processes of Co, Cu, Ni and W really gave oxides, but it gave the metal in 7. It was off by a mean 122 K (23% of the absolute temperature; +89 K with its sign) in 11 lowest reported temperatures of growth, most of all on the nitrides, against 79 K for guessing their median. In 11 temperatures of decomposition, many only bounds and none on Cu or Ni, it was off by 264 K (51%; +264 K), or 135 K (26%; +84 K) with graphite, against 66 K. Those figures count as 650 °C the 2 that didn't grow below that, and the 7 that didn't decompose (1 with graphite)."], "members": [{"member": "Mo(110)", "note": "The precursor's carbon has no sink in the model's main runs, so any that stays shuts the face, and limits the growth by assumption. A lack of deposition by the precursor alone, or a window's upper end, is therefore no sign that it's stable. In the other limit, if its carbon can also become graphite with no barrier, which may be too easy, the precursor alone first goes on depositing at 125 °C in rev-vdW-DF2. Only bare C atoms and chains become graphite, so any other fragments can jam the face, and delay that by over 100 K. Near or below the simulated amounts of N*, DFT's layers rebuild the face or react, so their saturation is unsure, and a real face may go on reacting.", "rev-vdW-DF2": 0.0, "r²SCAN+rVV10": 0.0, "optB88-vdW": 0.0, "RPBE": 0.0}, {"member": "β-Mo₂N(001)", "note": "On a nitride the model has only some of the states through which a real cycle may run, and the metal has to lose its halogens and organic ligands before it joins the film. That can decide the outcome, so a lack of growth may be false. In rev-vdW-DF2 a deposit of another composition grows at 650 °C, which doesn't count as the film. At 650 °C the solids gain 0.85 N for each Mo. Any metal from the precursor by itself grows at this compound face's rates, though it would soon cover the face, so such growth may be false. The precursor's carbon has no sink in the model's main runs, so any that stays shuts the face, and limits the growth by assumption. A lack of deposition by the precursor alone, or a window's upper end, is therefore no sign that it's stable. In the other limit, if its carbon can also become graphite with no barrier, which may be too easy, the precursor alone first goes on depositing at 225 °C in rev-vdW-DF2. Only bare C atoms and chains become graphite, so any other fragments can jam the face, and delay that by over 100 K. Near or below the simulated amounts of C*, DFT's layers rebuild the face or react, so their saturation is unsure, and a real face may go on reacting.", "rev-vdW-DF2": 0.0, "r²SCAN+rVV10": 0.0, "optB88-vdW": 0.0, "RPBE": 0.0}], "agreement": {"margin": 25.0, "all methods but RPBE": {"on_each_member's_sign": {"agree": 0, "disagree": 0, "too_close_to_tell": 2}, "on_each_pair's_order": {"agree": 0, "disagree": 0, "too_close_to_tell": 1}}, "all methods": {"on_each_member's_sign": {"agree": 0, "disagree": 0, "too_close_to_tell": 2}, "on_each_pair's_order": {"agree": 0, "disagree": 0, "too_close_to_tell": 1}}, "r²SCAN+rVV10 against rev-vdW-DF2": {"on_each_member's_sign": {"agree": 0, "disagree": 0, "too_close_to_tell": 2}, "on_each_pair's_order": {"agree": 0, "disagree": 0, "too_close_to_tell": 1}, "mean_difference": 0.0, "mean_absolute_difference_as_percent_of_the_mean_size": null, "mean_absolute_difference_in_changes_between_members_as_percent_of_their_mean_size": null}, "optB88-vdW against rev-vdW-DF2": {"on_each_member's_sign": {"agree": 0, "disagree": 0, "too_close_to_tell": 2}, "on_each_pair's_order": {"agree": 0, "disagree": 0, "too_close_to_tell": 1}, "mean_difference": 0.0, "mean_absolute_difference_as_percent_of_the_mean_size": null, "mean_absolute_difference_in_changes_between_members_as_percent_of_their_mean_size": null}, "RPBE against rev-vdW-DF2": {"on_each_member's_sign": {"agree": 0, "disagree": 0, "too_close_to_tell": 2}, "on_each_pair's_order": {"agree": 0, "disagree": 0, "too_close_to_tell": 1}, "mean_difference": 0.0, "mean_absolute_difference_as_percent_of_the_mean_size": null, "mean_absolute_difference_in_changes_between_members_as_percent_of_their_mean_size": null}}}]}